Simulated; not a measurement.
{"material": "Pm-3m LuPd(110) on P-3m1 CaZn₂P₂(0001)", "family": "metals on semiconductors and insulators", "design": {"substrate": "CaZn2P2", "film": "LuPd", "fit": 1}, "method": "One abrupt interface between two stoichiometric slabs in vacuum, at 0 K, with the film strained to the substrate. Indices are on the axes of each space group's standard setting. Each crystal was relaxed beforehand in r²SCAN+rVV10 in VASP. The learned potential PET-MAD ranked its faces and endings, and with D3 chose the arrangement, and but for magnetic metals and some other magnets set the film's thinning and inner displacements and each slab's far face, which DFT holds as they are. r²SCAN+rVV10 in our DFT code (PAW, 480 eV, dipole correction) relaxed up to 6 Å on each side of the interface, and the same atoms of each slab alone, for up to three pairs of endings. The values are those of the pair with the highest work of separation less the cost of its two cuts, which is the potential's less what the bare slabs gain in DFT. Band edges are those of the unstrained bulk crystals in HSE06, plus any spin–orbit shift from r²SCAN in VASP, lined up by the atoms' potentials in each slab's middle, and followed to the interface along any field there.", "check_against_measurements": {"summary": "The barriers were compared with published measurements on 249 pairs, whatever face was measured and with a pair's two barriers related by its measured gap, and were 0.45 eV off for electrons and 0.53 for holes (root mean square), with the largest misses on wide gaps. Their differences between two substrates under one metal beat predicting none, though for electrons only narrowly without the gaps of over 5 eV, but those between two metals on one substrate didn't: they were 0.44 eV off against 0.38, though 70% of those measured at 0.2 eV or more had the right sign. The works were compared with those of 62 pairs, mostly from liquid drops on ceramics or glass and then raised by 28% (the median by which the solid metals' calculated surface energies exceed their liquids' measured surface tensions), and were 0.76 J/m² too high on average, most of all on nitrides, SiC and diamond, and their differences were worse than predicting none (1.04 against 0.54 J/m²). The dipole is unchecked. Where two metals' barriers were calculated to differ by 0.65 eV or more, the measured difference was typically a third of that, so a ranking of metals is the calculation's, and may not hold in real contacts. The 25 electron barriers that were calculated at 0.6 eV or less, with 1.5 eV or more for holes, were 0.5 eV too low on average. About a fifth of the library was added after this comparison: most of its magnets, ordered alloys and semimetals, every crystal of over 24 atoms, and those with Pr, Nd or a noble gas. Eleven electron barriers with those metals, seven of them Cr's, were then 0.77 eV off, or 0.43 without Cr on BN, which was 2.2 eV too low. Three more were stopped unfinished.", "properties": {"electron barrier": {"bar": "missed, with an error in a change of substrate of 0.63 eV, against a bar of 0.40 and 1.31 for predicting no change", "least_change_taken_as_resolved": "0.65 eV"}, "hole barrier": {"bar": "missed, with an error in a change of substrate of 0.80 eV, against a bar of 0.40 and 1.71 for predicting no change", "least_change_taken_as_resolved": "0.8 eV"}}, "failed": {"a barrier's change between two metals on one substrate": "an error of 0.44 eV, against a bar of 0.40 and 0.38 for predicting no change", "work of separation": "an error in a change of 1.04 J/m², against a bar of 0.45 and 0.54 for predicting no change"}}, "known_limit": "Against measurements of liquid metals on crystals with a gap, this method's works of separation did worse than predicting no change. They are those of ideal, clean faces, and can be many times the measured ones, above all on diamond, SiC and nitrides. Where our DFT code holds a lanthanide's 4f shell in the core, it uses pslibrary's PAW files with an added f projector. That projector was set by agreement with VASP, so a repeat in VASP isn't wholly independent.", "warnings": ["The 4f electrons of Lu are held in the core, as for a trivalent atom, by pslibrary's PAW files with an added f projector that was set by agreement with VASP.", "Nothing tests how far the two crystals would react in time, or whether this interface could be grown. Other faces, endings or oxygen contents can give very different values."], "substrate": {"formula": "CaZn2P2", "space_group": "P-3m1", "lattice_lengths_A": [4.004, 4.004, 6.79], "face": "(0001)", "cells_in_the_ending": 1, "outer_planes_before_relaxing": "Zn, P at 0.7 Å, Ca at 2.5 Å", "on_the_relaxed_bare_face": "each element's outermost atom lies at a depth of 0.0 Å for Zn, 0.4 Å for P and 2.3 Å for Ca", "hse06_gap_eV": 1.5, "r2scan_rvv10_gap_without_spin_orbit_coupling_eV": 1.08, "spin_orbit_coupling_included": true, "bare_ionisation_energy_eV": 4.83, "bare_electron_affinity_eV": 3.34}, "film": {"formula": "LuPd", "space_group": "Pm-3m", "lattice_lengths_A": [3.395, 3.395, 3.395], "face": "(110)", "cells_in_the_ending": 1, "outer_planes_before_relaxing": "LuPd, LuPd at 2.4 Å", "on_the_relaxed_bare_face": "each element's outermost atom lies at a depth of 0.0 Å for Lu and 0.2 Å for Pd", "note": "The lattice lengths are the unstrained crystal's, and the bare levels the strained film's.", "bare_work_function_eV": 3.53}, "fit": "4 cells of LuPd(110) on 5 of CaZn₂P₂(0001), with [001] along [1-100], in 69.4 Å² and 140 atoms; the film is strained by +4.2% and +2.1% in the plane and −3.0% along its normal", "values": {"electron_barrier_eV": 0.79, "hole_barrier_eV": 0.7, "work_of_separation_J_per_m2": 1.8, "shortest_distance_across_A": 2.5, "interface_dipole_eV": -0.61}, "standard_errors": {}, "definitions": {"electron_barrier_eV": "The substrate's conduction edge less the Fermi level.", "hole_barrier_eV": "The Fermi level less the substrate's valence edge.", "work_of_separation_J_per_m2": "The energy to part the interface into two relaxed slabs, with the film still strained.", "shortest_distance_across_A": "The shortest distance between an atom of the substrate and one of the film.", "interface_dipole_eV": "How far joining raises the film's levels against the substrate's, from where a common vacuum level puts them."}, "search": ["the learned potential PET-MAD, with D3's dispersion, relaxed 32 placings, and has a work of separation of 1.93 J/m² for this one", "CaZn₂P₂ ends, before relaxing and in one cell of its face, in Zn, P at 0.7 Å, Ca at 2.5 Å", "LuPd ends, before relaxing and in one cell of its face, in LuPd, LuPd at 2.4 Å"], "other_endings": [], "bonding": "shortest distance across 2.50 Å (Pd–Zn, the film's atom first); contacts within 1.17 times their covalent radii and 0.7 Å of both atoms' shortest: Pd–Zn 5.8 per nm² at 2.50–2.64 Å, Lu–P 7.2 per nm² at 2.83–3.24 Å, Lu–Zn 11.5 per nm² at 2.90–3.19 Å", "structure": {"cell_A": [[0.0, 6.935, 0.0], [-10.009, -3.467, 0.0], [0.0, 0.0, 50.4]], "symbols": "Zn P Ca P Zn Zn P Ca P Zn Zn P Ca P Zn Zn P Ca P Zn Zn P Ca P Zn Zn P Ca P Zn Zn P Ca P Zn Zn P Ca P Zn Zn P Ca P Zn Zn P Ca P Zn Zn P Ca P Zn Zn P Ca P Zn Zn P Ca P Zn Zn P Ca P Zn Zn P Ca P Zn Zn P Ca P Zn Zn P Ca P Zn Zn P Ca P Zn Zn P Ca P Zn Zn P Ca P Zn Lu Pd Lu Pd Lu Pd Lu Pd Lu Pd Lu Pd Lu Pd Lu Pd Lu Pd Lu Pd Lu Pd Lu Pd Lu Pd Lu Pd Lu Pd Lu Pd Lu Pd Lu Pd Lu Pd Lu Pd", "substrate_atoms": 100, "positions_from_the_learned_potential_A": [[-6.01, 1.16, 6.95], [-8.01, 2.31, 7.31], [-8.01, -0.0, 9.22], [-6.01, 1.16, 10.99], [-8.01, 2.31, 11.69], [-6.01, 1.16, 13.49], [-8.01, 2.31, 14.2], [-8.01, -0.0, 15.98], [-6.01, 1.16, 17.77], [-8.01, 2.31, 18.48], [-6.01, 1.16, 20.28], [-8.01, 2.31, 20.99], [-8.01, -0.0, 22.77], [-6.01, 1.16, 24.56], [-8.01, 2.31, 25.27], [-6.01, 1.16, 27.07], [-8.01, 2.32, 27.78], [-8.01, -0.01, 29.49], [-6.09, 1.1, 31.37], [-8.02, 2.38, 31.72], [-2.0, 1.16, 6.95], [-4.01, 2.31, 7.31], [-4.0, -0.0, 9.22], [-2.0, 1.16, 10.99], [-4.0, 2.31, 11.69], [-2.0, 1.16, 13.49], [-4.0, 2.31, 14.2], [-4.0, -0.0, 15.98], [-2.0, 1.16, 17.77], [-4.0, 2.31, 18.48], [-2.0, 1.16, 20.28], [-4.0, 2.31, 20.99], [-4.0, -0.0, 22.77], [-2.0, 1.16, 24.56], [-4.0, 2.31, 25.27], [-2.0, 1.16, 27.07], [-4.0, 2.31, 27.79], [-4.02, -0.01, 29.57], [-2.09, 1.16, 31.44], [-4.2, 2.32, 32.04], [-4.01, 4.62, 6.95], [-6.01, -1.16, 7.31], [-6.01, 3.47, 9.22], [-4.0, 4.62, 10.99], [-6.01, -1.16, 11.69], [-4.0, 4.62, 13.49], [-6.01, -1.16, 14.2], [-6.01, 3.47, 15.98], [-4.0, 4.62, 17.77], [-6.01, -1.16, 18.48], [-4.0, 4.62, 20.28], [-6.01, -1.16, 20.99], [-6.01, 3.47, 22.77], [-4.0, 4.62, 24.56], [-6.01, -1.16, 25.27], [-4.0, 4.62, 27.07], [-6.0, -1.16, 27.77], [-5.96, 3.48, 29.52], [-3.92, 4.63, 31.45], [-5.96, -1.21, 32.08], [-8.01, -2.31, 6.95], [-0.0, 2.31, 7.31], [-0.0, -0.0, 9.22], [-8.01, -2.31, 10.99], [0.0, 2.31, 11.69], [-8.01, -2.31, 13.49], [0.0, 2.31, 14.2], [0.0, 0.0, 15.98], [-8.01, -2.31, 17.77], [0.0, 2.31, 18.48], [-8.01, -2.31, 20.28], [0.0, 2.31, 20.99], [0.0, 0.0, 22.77], [-8.01, -2.31, 24.56], [0.0, 2.31, 25.27], [-8.01, -2.31, 27.07], [-0.01, 2.31, 27.77], [-0.04, 0.01, 29.52], [-8.01, -2.27, 31.37], [-0.05, 2.26, 32.07], [-0.0, 4.62, 6.95], [-2.0, 5.78, 7.31], [-2.0, 3.47, 9.22], [-0.0, 4.62, 10.99], [-2.0, 5.78, 11.69], [0.0, 4.62, 13.49], [-2.0, 5.78, 14.2], [-2.0, 3.47, 15.98], [0.0, 4.62, 17.77], [-2.0, 5.78, 18.48], [0.0, 4.62, 20.28], [-2.0, 5.78, 20.99], [-2.0, 3.47, 22.77], [0.0, 4.62, 24.56], [-2.0, 5.78, 25.27], [0.0, 4.62, 27.07], [-2.01, 5.77, 27.79], [-1.99, 3.46, 29.57], [-9.93, 1.09, 31.36], [-1.8, 5.78, 32.04], [-2.98, 0.55, 43.45], [-0.49, 5.75, 43.25], [-0.48, 0.55, 41.1], [-2.98, 5.75, 41.21], [-2.97, 0.55, 38.81], [-0.47, 5.75, 38.81], [-0.46, 0.48, 36.54], [-3.05, 5.75, 36.46], [-2.93, 0.59, 34.13], [-0.38, 5.74, 34.27], [-7.99, 4.02, 43.45], [-5.49, 2.28, 43.25], [-5.48, 4.01, 41.1], [-7.99, 2.28, 41.21], [-7.98, 4.01, 38.81], [-5.48, 2.28, 38.81], [-5.5, 3.95, 36.53], [-7.98, 2.19, 36.25], [-7.99, 4.12, 34.14], [-5.58, 2.27, 34.28], [-2.98, 4.02, 43.45], [-0.49, 2.28, 43.25], [-0.48, 4.01, 41.1], [-2.98, 2.28, 41.21], [-2.97, 4.01, 38.81], [-0.47, 2.28, 38.81], [-0.44, 4.06, 36.53], [-2.91, 2.29, 36.46], [-3.02, 4.05, 34.12], [-0.58, 2.29, 34.52], [-7.99, 0.55, 43.45], [-5.49, -1.18, 43.25], [-5.48, 0.55, 41.1], [-7.99, -1.19, 41.21], [-7.98, 0.55, 38.81], [-5.48, -1.19, 38.81], [-5.52, 0.58, 36.53], [-7.99, -1.13, 36.45], [-7.98, 0.51, 33.88], [-5.37, -1.17, 34.51]], "relaxed_positions_A": [[-6.01, 1.16, 6.95], [-8.01, 2.31, 7.31], [-8.01, -0.0, 9.22], [-6.01, 1.16, 10.99], [-8.01, 2.31, 11.69], [-6.01, 1.16, 13.49], [-8.01, 2.31, 14.2], [-8.01, 0.0, 15.98], [-6.01, 1.16, 17.77], [-8.01, 2.31, 18.48], [-6.01, 1.16, 20.28], [-8.01, 2.31, 20.99], [-8.01, 0.0, 22.77], [-6.01, 1.16, 24.56], [-8.01, 2.31, 25.27], [-6.01, 1.16, 27.07], [-8.01, 2.32, 27.77], [-8.01, -0.0, 29.51], [-6.08, 1.12, 31.41], [-8.02, 2.37, 31.71], [-2.0, 1.16, 6.95], [-4.01, 2.31, 7.31], [-4.0, -0.0, 9.22], [-2.0, 1.16, 10.99], [-4.0, 2.31, 11.69], [-2.0, 1.16, 13.49], [-4.0, 2.31, 14.2], [-4.0, 0.0, 15.98], [-2.0, 1.16, 17.77], [-4.0, 2.31, 18.48], [-2.0, 1.16, 20.28], [-4.0, 2.31, 20.99], [-4.0, 0.0, 22.77], [-2.0, 1.16, 24.56], [-4.0, 2.31, 25.27], [-2.0, 1.16, 27.07], [-4.0, 2.31, 27.78], [-4.01, -0.0, 29.59], [-2.08, 1.17, 31.44], [-4.17, 2.33, 32.07], [-4.01, 4.62, 6.95], [-6.01, -1.16, 7.31], [-6.01, 3.47, 9.22], [-4.0, 4.62, 10.99], [-6.01, -1.16, 11.69], [-4.0, 4.62, 13.49], [-6.01, -1.16, 14.2], [-6.01, 3.47, 15.98], [-4.0, 4.62, 17.77], [-6.01, -1.16, 18.48], [-4.0, 4.62, 20.28], [-6.01, -1.16, 20.99], [-6.01, 3.47, 22.77], [-4.0, 4.62, 24.56], [-6.01, -1.16, 25.27], [-4.0, 4.62, 27.07], [-6.0, -1.16, 27.78], [-5.97, 3.48, 29.54], [-3.92, 4.64, 31.45], [-5.96, -1.19, 32.13], [-8.01, -2.31, 6.95], [-0.0, 2.31, 7.31], [-0.0, -0.0, 9.22], [-8.01, -2.31, 10.99], [0.0, 2.31, 11.69], [-8.01, -2.31, 13.49], [0.0, 2.31, 14.2], [0.0, 0.0, 15.98], [-8.01, -2.31, 17.77], [0.0, 2.31, 18.48], [-8.01, -2.31, 20.28], [0.0, 2.31, 20.99], [0.0, 0.0, 22.77], [-8.01, -2.31, 24.56], [0.0, 2.31, 25.27], [-8.01, -2.31, 27.07], [-0.0, 2.31, 27.78], [-0.04, 0.02, 29.54], [-8.0, -2.27, 31.37], [-0.04, 2.27, 32.13], [-0.0, 4.62, 6.95], [-2.0, 5.78, 7.31], [-2.0, 3.47, 9.22], [-0.0, 4.62, 10.99], [-2.0, 5.78, 11.69], [0.0, 4.62, 13.49], [-2.0, 5.78, 14.2], [-2.0, 3.47, 15.98], [0.0, 4.62, 17.77], [-2.0, 5.78, 18.48], [0.0, 4.62, 20.28], [-2.0, 5.78, 20.99], [-2.0, 3.47, 22.77], [0.0, 4.62, 24.56], [-2.0, 5.78, 25.27], [0.0, 4.62, 27.07], [-2.01, 5.78, 27.78], [-2.0, 3.47, 29.58], [-9.93, 1.11, 31.4], [-1.83, 5.8, 32.07], [-2.99, 0.54, 43.44], [-0.5, 5.74, 43.24], [-0.49, 0.54, 41.08], [-2.99, 5.74, 41.2], [-2.98, 0.54, 38.8], [-0.48, 5.74, 38.8], [-0.45, 0.48, 36.52], [-3.04, 5.74, 36.51], [-2.94, 0.58, 34.15], [-0.35, 5.7, 34.25], [-8.0, 4.01, 43.44], [-5.5, 2.28, 43.24], [-5.49, 4.01, 41.08], [-8.0, 2.27, 41.2], [-7.99, 4.01, 38.8], [-5.48, 2.27, 38.8], [-5.51, 3.94, 36.52], [-7.99, 2.19, 36.26], [-7.99, 4.07, 34.13], [-5.61, 2.22, 34.27], [-2.99, 4.01, 43.44], [-0.5, 2.28, 43.24], [-0.49, 4.01, 41.08], [-2.99, 2.27, 41.2], [-2.98, 4.01, 38.8], [-0.48, 2.27, 38.8], [-0.44, 4.06, 36.51], [-2.92, 2.28, 36.51], [-3.02, 4.04, 34.15], [-0.65, 2.29, 34.56], [-8.0, 0.54, 43.44], [-5.5, -1.19, 43.24], [-5.49, 0.54, 41.08], [-8.0, -1.19, 41.2], [-7.99, 0.54, 38.8], [-5.48, -1.19, 38.8], [-5.52, 0.58, 36.52], [-7.98, -1.15, 36.49], [-7.99, 0.48, 33.91], [-5.31, -1.17, 34.55]], "largest_force_eV_per_A": 0.023}, "run_times": ["structure search with the learned potential PET-MAD and D3 (140 atoms): 168 s on 16 vCPUs (Intel Xeon).", "r²SCAN+rVV10 potentials and edges of a bulk crystal in our DFT code (5 atoms): 6 s on 16 vCPUs (AMD EPYC).", "HSE06 band edges of a bulk crystal in our DFT code (5 atoms): 8 s on 16 vCPUs (AMD EPYC).", "r²SCAN+rVV10 relaxation of a slab in our DFT code, 2 runs (40 to 140 atoms): 122 to 2,356 s each on 16 vCPUs (AMD EPYC, Intel Xeon).", "r²SCAN+rVV10 single point of a slab in our DFT code (140 atoms): 1,095 s on 60 vCPUs (AMD EPYC).", "r²SCAN+rVV10 relaxation of a slab in our DFT code (100 atoms): 104 s on 16 vCPUs (AMD EPYC).", "r²SCAN+rVV10 single point of a slab in our DFT code (100 atoms): 340 s on 16 vCPUs (Intel Xeon).", "r²SCAN+rVV10 single point of a slab in our DFT code (40 atoms): 132 s on 16 vCPUs (Intel Xeon)."]}